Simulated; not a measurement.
{"property": "binding of a point defect to a dislocation", "host": "Au", "host_structure": "fcc", "dislocation": "1/2⟨110⟩ 60° dislocation", "burgers_vector": "1/2⟨110⟩, 2.89 Å long", "line": "⟨110⟩", "glide_plane": "{111}", "defect": "interstitial O", "series": ["Interstitials at the 1/2⟨110⟩ 60° dislocation in Au, by defect", "Interstitial O at the dislocations of Au, by dislocation", "Interstitial O at the 1/2⟨110⟩ 60° dislocation in fcc elements, by host"], "definition": "The defect's energy in the perfect crystal less that at its best place found at the core, each over the same cell without it, so that a positive value means attraction. The defect is defined by the atoms added and removed, and may take any shape.", "cell": "A periodic cell of 630 atoms, 8.7 Å long along the line, has two straight dislocations of opposite sign. Each lies 22 Å from the nearest other, and the cell was strained to cancel its mean normal stresses across the line, which leaves shear stresses of up to 0.6 GPa. Like dislocations repeat every 44 Å on a glide plane, which makes a split or spread core narrower than a lone one. One dislocation takes the defect.", "method": "Plane-wave PAW DFT in our DFT code, at 0 K, with no vibrations or spin–orbit coupling. Every run has a cutoff of 330 eV (the middle of its fade, and below the program's default for many elements), with our DFT code's larger frozen core for Au, and Gaussian smearing of 0.25 eV. PBEsol relaxed the structures, at its own lattice. The values in r²SCAN and RPBE are single points on those, scaled to each one's own volume. Each supercell's energy follows our DFT code's search for lower electronic states, magnetic ones included. The reference is a perfect supercell of 243 atoms with the same length along the line. Forces are under 0.02 eV/Å, with the atoms over 12 Å across the line from the defect held, on a 1×1×2 k-mesh that is shifted by a quarter step. Half-shifted meshes of 2×2×7 and 3×3×7 in the two cells, run from the same moments with no new search, change PBEsol's binding by +0.03 eV, which is added to each method's value. They also decide between places within 0.08 eV.", "search": "At the core the learned potential PET-MAD made 72 relaxations, from unlike hollows and other places and from random leaps. DFT relaxed 4 structures: the lowest of those. The perfect crystal was searched likewise, with 2 in DFT.", "known_errors": "This kind of calculation narrowly missed its check against measurements. r²SCAN gave 9 of 13 bindings within a factor of 1.5 (median error 18%), while H in Al, N in Fe, O in Ta and Ag in Al were 36 to 70% too weak. Differences between like cases had 13 of 16 signs right, but a median error of 53%, where 50% was allowed. That covers only the hosts Al, Fe, Ni, Cu, Ag, Ta and W. In a test with embedded-atom potentials, this cell bound a vacancy 15% more strongly in Al and 26% more strongly in Cu than a cell over twice as wide. In 5 DFT repeats, a line at least half as long again changed the binding by 0.015 eV (3%) on average. In 11 random cases, a search twice as wide and from another seed changed none by over 0.03 eV (3%). On nine bindings in Al, Cu, Mo and W, eight of them in smaller cells, r²SCAN in VASP differed by 0.012 eV (2%) on average, and by at most 0.035 eV (9%). On 27 in Al, Nb and Ta it differed by 0.029 eV (4%) on average, and most for Fe, whose moments differed too: by 0.12 eV (14%) in Ta, and by 0.23 eV in Nb, where our DFT code found no binding. In 58 tests of r²SCAN, PBEsol and RPBE on small cells, these settings gave forces within 0.5% of those at 600 eV with the default cores.", "binding_energy_eV": {"PBEsol": 0.57, "r²SCAN": 0.48, "RPBE": 0.43}, "agreement": "All find attraction. They span 0.14 eV, or 28% of their mean size.", "by_place": {"about": "PBEsol's binding at each unlike place that it relaxed, on the relaxations' mesh, plus the finer meshes' change of the best place's binding. So the other rows can be 0.1 eV off.", "columns": ["x from the core's middle (Å)", "y", "the clean site's volume (% over the crystal's)", "nearest atoms", "binding (eV)"], "rows": [[-1.7, 2.4, 2.9, "4 Au at 2.17–2.21 Å", 0.57], [-6.8, 2.5, 2.0, "4 Au at 2.16–2.22 Å", 0.55], [-7.6, 1.6, 1.3, "4 Au at 2.13–2.20 Å", 0.46], [-2.4, 1.5, 1.6, "4 Au at 2.14–2.26 Å", 0.39]]}, "structures_in_PBEsol": {"about": "Of the main states. Atoms are given in Å from the guest, with z along the line, and at the core y normal to {111}. The crystal's nearest neighbours are 2.89 Å apart. An interstitial's clean site is the six nearest atoms of the clean cell. A Löwdin charge depends on its basis, and suits only a comparison of the two places.", "clean_core": {"atoms_unlike_the_crystal's_by_common_neighbour_analysis_in_2.89_ang_of_line": {"hcp": 7, "other": 5}}, "at_the_core": {"ang_from_the_core's_middle": 2.9, "side": "away from the extra half-plane (stretched)", "clean_site's_Voronoi_volume_percent_over_the_crystal's": 2.9, "nearest_atoms": "4 Au at 2.17–2.21 Å", "host_atoms_that_moved_over_0.3_bonds": 0, "Lowdin_charge_e": -0.9, "moment_added_to_the_cell_muB": 0.0, "atoms": ["O 0.00 0.00 0.00", "Au -2.14 -0.32 -0.01", "Au 0.15 2.18 0.05", "Au 1.46 -0.27 1.62", "Au 1.43 -0.29 -1.67", "Au 0.67 -2.70 -0.10", "Au -1.76 -0.24 2.87", "Au -1.76 -0.24 -2.90", "Au 0.11 2.00 -2.81", "Au -1.70 -2.69 1.39", "Au -1.70 -2.68 -1.51", "Au 0.12 2.02 2.90", "Au -2.50 2.08 -1.41", "Au -2.50 2.08 1.48", "Au 2.79 2.11 -1.35", "Au 3.84 -0.18 -0.01", "Au 2.82 2.14 1.54", "Au 0.66 -2.69 2.78", "Au 0.66 -2.70 -2.98", "Au 3.06 -2.62 1.29"]}, "in_the_perfect_crystal": {"nearest_atoms": "4 Au at 2.11–2.12 Å", "host_atoms_that_moved_over_0.3_bonds": 0, "Lowdin_charge_e": -0.92, "moment_added_to_the_cell_muB": 0.0, "atoms": ["O 0.00 0.00 0.00", "Au -1.10 0.73 1.65", "Au -1.07 0.74 -1.67", "Au -0.05 -2.12 -0.02", "Au 1.99 0.73 -0.04", "Au 1.61 0.61 2.85", "Au 2.46 -1.75 1.42", "Au -0.06 -1.75 2.86", "Au 2.46 -1.75 -1.47", "Au 0.78 2.96 1.42", "Au -0.06 -1.75 -2.89", "Au 1.62 0.62 -2.90", "Au 0.79 2.96 -1.46", "Au -2.56 -1.76 1.44", "Au -2.55 -1.76 -1.45", "Au -1.74 2.99 -0.02", "Au -3.43 0.61 -0.01"]}}, "run_times": ["PBEsol relaxation of the host alone in the dipole's cell, with a search for lower electronic states, in our DFT code (630 atoms): 240 s on one H200.", "a search of a defect's sites and shapes, with the learned potential PET-MAD, 2 runs (243 to 630 atoms): 312 to 464 s each on 16 vCPUs (AMD EPYC, Intel Xeon).", "PBEsol relaxation of the defect in the dipole's cell, with a search for lower electronic states, in our DFT code, 4 runs (631 atoms): 165 to 186 s each on one H100.", "PBEsol single point of the host alone in the dipole's cell, on a finer mesh, in our DFT code (630 atoms): 78 s on one H200.", "PBEsol single point of the defect in the dipole's cell, on a finer mesh, in our DFT code, 2 runs (631 atoms): 160 to 173 s each on one H100.", "r²SCAN single point of the defect in the dipole's cell, with a search for lower electronic states, in our DFT code (631 atoms): 221 s on one H100.", "r²SCAN single point of the host alone in the dipole's cell, with a search for lower electronic states, in our DFT code (630 atoms): 214 s on one H100.", "RPBE single point of the defect in the dipole's cell, with a search for lower electronic states, in our DFT code (631 atoms): 139 s on one H100.", "RPBE single point of the host alone in the dipole's cell, with a search for lower electronic states, in our DFT code (630 atoms): 135 s on one H100.", "PBEsol relaxation of the host alone in the perfect supercell, with a search for lower electronic states, in our DFT code (243 atoms): 644 s on 16 vCPUs (AMD EPYC).", "PBEsol relaxation of the defect in the perfect supercell, with a search for lower electronic states, in our DFT code, 2 runs (244 atoms): 26 to 37 s each on one H100.", "PBEsol single point of the host alone in the perfect supercell, on a finer mesh, in our DFT code (243 atoms): 26 s on one H100.", "PBEsol single point of the defect in the perfect supercell, on a finer mesh, in our DFT code (244 atoms): 27 s on one H100.", "r²SCAN single point of the defect in the perfect supercell, with a search for lower electronic states, in our DFT code (244 atoms): 34 s on one H100.", "r²SCAN single point of the host alone in the perfect supercell, with a search for lower electronic states, in our DFT code (243 atoms): 846 s on 16 vCPUs (AMD EPYC).", "RPBE single point of the defect in the perfect supercell, with a search for lower electronic states, in our DFT code (244 atoms): 22 s on one H100.", "RPBE single point of the host alone in the perfect supercell, with a search for lower electronic states, in our DFT code (243 atoms): 603 s on 16 vCPUs (AMD EPYC)."]}